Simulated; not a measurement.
{"formula": "Ba3Ag2Sn3", "space_group": "Cmcm", "property": "orbital make-up of the electronic states", "method": {"name": "r²SCAN, with Löwdin's projections of the states", "program": "our DFT code", "known_error": "In our tests on 61 crystals, our DFT code and VASP agreed within 0.05 eV on a centre and 1 point on a share nine times in ten, but another choice of orbitals often changes a share by 10 to 60% of itself, and typically moves a centre by 0.1 eV, or by 0.3 for an early metal's d and 0.7 for a metal's p."}, "notes": ["Our DFT code projects the states on free atoms' orbitals, made orthogonal by Löwdin's method, and our own script averages over energy, so counts and shares are approximate.", "A shell's centre is the mean energy of the middle 80% of its filled states, over all its element's atoms, and its marks are the means around their 10% and 90% points. Its count includes its share of the bonds, so a formally empty shell has one too.", "Energies are from the Fermi level, and states are counted down to −12 eV, or −17 for Ba 5p, Sn 5s and Sn 5p. A shell may have gaps between its marks, so its centre is a mean and needn't be a level. Weight in a distant band can pull a mark far out, and the centre too.", "Densities of states are of both spins, and are converged to about 5%, except beside narrow peaks and in dips. Those at the Fermi level are averaged over about 0.1 eV, so beside a steep edge they take in its tail.", "The rest of the states lies in shells that aren't named, such as most elements' outer s, or in no orbital, as between the atoms. Most metals' empty p shells aren't projected on, so their neighbours' counts and shares take in part of that weight.", "The empty d shell of Ba is projected on for the shares, and not for the counts.", "The d shell of Ba is wide enough to take in part of the neighbours' states, so its weight at the Fermi level can be too high.", "These states are calculated without spin–orbit coupling, which would split Ba 5p and Sn 5p."], "caution": "The crystal's structure or ground state is in some doubt; see the notes after the results.", "values": {"filled_shells": {"Ba 5p": {"electrons_per_atom": 6.0, "centre_eV": -13.77, "lower_mark_eV": -13.9, "upper_mark_eV": -13.6}, "Ag 4d": {"electrons_per_atom": 9.9, "centre_eV": -4.64, "lower_mark_eV": -4.9, "upper_mark_eV": -4.3}, "Sn 5s": {"electrons_per_atom": 1.7, "centre_eV": -6.88, "lower_mark_eV": -8.2, "upper_mark_eV": -3.4}, "Sn 5p": {"electrons_per_atom": 3.6, "centre_eV": -1.42, "lower_mark_eV": -4.6, "upper_mark_eV": -0.3}}, "states_at_the_fermi_level_per_eV_per_atom": 0.67, "mean_states_per_eV_per_atom_in_ranges_from_the_fermi_level": {"−1.5 to 0 eV": 0.72, "−0.3 to 0 eV": 0.66, "0 to 0.3 eV": 0.52, "0 to 1.5 eV": 0.49}, "shares_at_the_fermi_level_percent": {"Sn 5p": 58, "Ba 5d": 32, "Ag 4d": 3, "Sn 5s": 1, "the rest": 7}, "states_at_the_fermi_level_per_eV_per_atom_of_its_element": {"Ba 5d": 0.56, "Ag 4d": 0.075, "Sn 5s": 0.014, "Sn 5p": 1.04}}, "structure": {"cell": {"a": 4.938, "b": 12.511, "c": 17.63}, "sites": [["Ba", "4c", 0, 0.0819, 0.25], ["Ba", "8f", 0, 0.3654, 0.1002], ["Ag", "8f", 0, 0.3412, 0.615], ["Sn", "4c", 0, 0.7883, 0.25], ["Sn", "8f", 0, 0.0904, 0.0475]], "relaxed_in": "r²SCAN", "starting_structure": "a guess, made by putting other elements into a known structure and scaling its cell"}, "ground_state": {"method": "r²SCAN", "program": "our DFT code", "energy_above_hull_meV_per_atom": 52, "magnetic_order": "none"}, "notes_on_the_results": {"notes": ["Within 1.5 eV of the Fermi level the density of states, per eV and atom and averaged over about 0.1 eV, is highest (1.20) at +1.35 eV. Within 1.5 eV of the Fermi level it is lowest (0.078) at +0.70 eV.", "The remaining notes are on the crystal's structure and ground state.", "The crystal's relaxation moved far from the starting structure."]}, "run_times": {"this_property": ["Our DFT code, r²SCAN single point with density of states, 2 runs (16 atoms, 192 k-points, 784-point k-mesh for the density of states): 60 s to 3.2 min each on 16 vCPUs.", "Of these, the runs added for the analysis of the shells (methods run: r²SCAN) used 16 vCPU-minutes.", "Of these, the runs added for the analysis of the Fermi level (methods run: r²SCAN) used 52 vCPU-minutes.", "A calculation may also rest on runs that weren't added for it."]}}